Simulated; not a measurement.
{"material": "R-3 CaSnF₆(01-12) on P2₁ HfZrO₄(102) [ferroelectric hafnia (210)]", "family": "junctions of semiconductors and insulators", "design": {"substrate": "HfZrO4 P2_1", "film": "CaSnF6", "fit": 1}, "method": "One abrupt interface between two stoichiometric slabs in vacuum, at 0 K, with the film strained to the substrate. Indices are on the axes of each space group's standard setting. Each crystal was relaxed beforehand in r²SCAN+rVV10 in VASP. The learned potential PET-MAD ranked its faces and endings, and with D3 chose the arrangement, and but for magnetic metals and some other magnets set the film's thinning and inner displacements and each slab's far face, which DFT holds as they are. r²SCAN+rVV10 in our DFT code (PAW, 480 eV, dipole correction) relaxed up to 6 Å on each side of the interface, and the same atoms of each slab alone, for up to three pairs of endings. The values are those of the pair with the highest work of separation less the cost of its two cuts, which is the potential's less what the bare slabs gain in DFT. Band edges are those of the unstrained bulk crystals in HSE06, plus any spin–orbit shift from r²SCAN in VASP, lined up by the atoms' potentials in each slab's middle, and followed to the interface along any field there.", "check_against_measurements": {"summary": "The valence offsets were compared with published measurements on 103 pairs, whatever face was measured, and the conduction offsets on 40, many of them derived from measured gaps. They were 0.91 and 0.93 eV off (root mean square). Half of the valence offsets were within 0.38 eV, but 19 missed by over 1 eV, and the worst by 3.9 eV. Sorted afterwards, those with a face that is said to be made neutral by a partly filled plane, or with a warning of a field, did no better than predicting no change, and those with a gap of over 6 eV were about 1.2 eV off. The work and the dipole are unchecked. About a fifth of the library was added after this comparison: most of its magnets, ordered alloys and semimetals, every crystal of over 24 atoms, and those with Pr, Nd or a noble gas.", "properties": {"valence offset": {"bar": "missed, with a mean error in a change of 0.92 eV, against a bar of 0.35 and 1.76 for predicting no change", "least_change_taken_as_resolved": "0.95 eV"}, "conduction offset": {"bar": "missed, with a mean error in a change of 0.70 eV, against a bar of 0.35 and 1.42 for predicting no change", "least_change_taken_as_resolved": "0.95 eV"}}}, "known_limit": "Our DFT code often warns that a k-mesh, which is shifted off Γ, lacks the crystal's symmetry. For 107 bulk crystals with that warning, the HSE06 gaps were within 0.1 eV of VASP's. Its effect on the slabs is untested.", "warnings": ["HfZrO₄ is a small ordered cell, which stands for a crystal whose mixed atoms are usually disordered. Its gap and band edges may differ from a random one's by a few tenths of an eV.", "Nothing tests how far the two crystals would react in time, or whether this interface could be grown. Other faces, endings or oxygen contents can give very different values."], "caution": "Some of these results are doubtful; see the notes after them.", "substrate": {"formula": "HfZrO4", "space_group": "P2_1", "lattice_lengths_A": [5.039, 5.06, 5.247], "face": "(102)", "cells_in_the_ending": 1, "outer_planes_before_relaxing": "ZrO, HfO₂ at 0.4 Å, O₃ at 0.9 Å, HfO at 1.3 Å", "on_the_relaxed_bare_face": "each element's outermost atom lies at a depth of 0.0 Å for O, 0.7 Å for Hf and 0.8 Å for Zr", "hse06_gap_eV": 5.72, "r2scan_rvv10_gap_without_spin_orbit_coupling_eV": 4.6, "spin_orbit_coupling_included": true, "bare_ionisation_energy_eV": 7.65, "bare_electron_affinity_eV": 1.93}, "film": {"formula": "CaSnF6", "space_group": "R-3", "lattice_lengths_A": [5.176, 5.176, 15.222], "face": "(01-12)", "cells_in_the_ending": 1, "outer_planes_before_relaxing": "F, F₂ at 1.2 Å, CaSn at 1.8 Å, F₂ at 2.4 Å (the cut goes through a plane of F₂, and leaves it partly filled, with F)", "on_the_relaxed_bare_face": "each element's outermost atom lies at a depth of 0.0 Å for F, 1.4 Å for Sn and 1.4 Å for Ca", "note": "The lattice lengths are the unstrained crystal's, and the bare levels the strained film's.", "hse06_gap_eV": 7.97, "r2scan_rvv10_gap_without_spin_orbit_coupling_eV": 6.47, "spin_orbit_coupling_included": true, "bare_ionisation_energy_eV": 11.03, "bare_electron_affinity_eV": 3.06}, "fit": "2 cells of CaSnF₆(01-12) on 1 of HfZrO₄(102), with [2-1-10] along [010], in 57.5 Å² and 176 atoms; the film is strained by −2.2% and −3.5% in the plane and +0.3% along its normal", "values": {"valence_offset_eV": -3.37, "conduction_offset_eV": -1.12, "work_of_separation_J_per_m2": 1.02, "shortest_distance_across_A": 2.1, "interface_dipole_eV": 0.0, "alignment": "staggered (type II), with the lower conduction edge in CaSnF₆ and the higher valence edge in HfZrO₄"}, "standard_errors": {}, "definitions": {"valence_offset_eV": "The film's valence edge less the substrate's.", "conduction_offset_eV": "The film's conduction edge less the substrate's.", "work_of_separation_J_per_m2": "The energy to part the interface into two relaxed slabs, with the film still strained.", "shortest_distance_across_A": "The shortest distance between an atom of the substrate and one of the film.", "interface_dipole_eV": "How far joining raises the film's levels against the substrate's, from where a common vacuum level puts them."}, "search": ["the learned potential PET-MAD, with D3's dispersion, relaxed 32 placings, and has a work of separation of 1.11 J/m² for this one", "HfZrO₄ ends, before relaxing and in one cell of its face, in ZrO, HfO₂ at 0.4 Å, O₃ at 0.9 Å, HfO at 1.3 Å", "CaSnF₆ ends, before relaxing and in one cell of its face, in F, F₂ at 1.2 Å, CaSn at 1.8 Å, F₂ at 2.4 Å (the cut goes through a plane of F₂, and leaves it partly filled, with F)", "HfZrO₄'s indices are on its ordered cell's axes, and its (102) is the (210) face of its parent ferroelectric hafnia"], "other_endings": [], "bonding": "shortest distance across 2.10 Å (F–Hf, the film's atom first); contacts within 1.17 times their covalent radii and 0.7 Å of both atoms' shortest: F–Hf 1.7 per nm² at 2.10 Å, F–Zr 3.5 per nm² at 2.28–2.71 Å, Ca–O 3.5 per nm² at 2.32–2.33 Å", "structure": {"cell_A": [[5.06, 0.0, 0.0], [0.0, 11.364, 0.0], [0.0, 0.0, 51.2]], "symbols": "O Zr Hf O O O O O O Hf Zr O O Zr Hf O O O O O O Hf Zr O O Zr Hf O O O O O O Hf Zr O O Zr Hf O O O O O O Hf Zr O O Zr Hf O O O O O O Hf Zr O O Zr Hf O O O O O O Hf Zr O O Zr Hf O O O O O O Hf Zr O O Zr Hf O O O O O O Hf Zr O F F F Ca Sn F F F F F F Ca Sn F F F F F F Ca Sn F F F F F F Ca Sn F F F F F F Ca Sn F F F F F F Ca Sn F F F F F F Ca Sn F F F F F F Ca Sn F F F F F F Ca Sn F F F F F F Ca Sn F F F", "substrate_atoms": 96, "positions_from_the_learned_potential_A": [[4.17, 6.34, 6.6], [2.98, 5.01, 7.41], [4.89, 10.66, 7.29], [3.86, 0.82, 6.62], [3.68, 9.04, 7.39], [1.1, 8.94, 7.57], [4.1, 3.39, 7.59], [1.58, 3.36, 7.67], [1.57, 0.05, 7.99], [2.76, 1.75, 8.02], [4.93, 7.43, 8.12], [1.62, 6.2, 8.33], [4.12, 10.9, 9.09], [2.41, 9.54, 9.01], [0.18, 3.65, 9.28], [4.08, 5.52, 9.14], [3.9, 2.05, 9.71], [1.35, 1.99, 9.92], [3.73, 8.04, 9.84], [1.19, 8.0, 10.03], [1.83, 4.45, 10.33], [2.45, 6.37, 10.36], [0.04, 0.49, 10.68], [1.76, 10.67, 10.65], [4.41, 3.86, 11.35], [2.59, 2.76, 11.44], [5.04, 8.24, 11.7], [4.31, 10.13, 11.71], [3.78, 6.53, 12.01], [1.25, 6.46, 12.16], [3.78, 1.19, 12.21], [1.25, 1.12, 12.37], [1.8, 8.88, 12.64], [2.52, 10.78, 12.66], [5.04, 4.94, 12.95], [1.83, 3.84, 12.98], [4.36, 8.28, 13.72], [2.51, 7.18, 13.75], [5.05, 1.33, 14.04], [4.34, 3.24, 14.06], [3.78, 11.0, 14.33], [1.25, 10.93, 14.49], [3.78, 5.66, 14.54], [1.25, 5.59, 14.69], [1.8, 1.99, 14.97], [2.52, 3.89, 14.99], [5.04, 9.41, 15.28], [1.83, 8.31, 15.3], [4.36, 1.39, 16.05], [2.51, 0.29, 16.07], [5.05, 5.8, 16.36], [4.34, 7.71, 16.39], [3.78, 4.1, 16.66], [1.25, 4.03, 16.82], [3.78, 10.13, 16.87], [1.25, 10.06, 17.02], [1.8, 6.46, 17.29], [2.52, 8.36, 17.32], [5.04, 2.51, 17.61], [1.83, 1.41, 17.63], [4.36, 5.86, 18.38], [2.51, 4.76, 18.4], [5.05, 10.27, 18.69], [4.34, 0.81, 18.71], [3.78, 8.57, 18.99], [1.25, 8.5, 19.14], [3.78, 3.24, 19.19], [1.25, 3.15, 19.38], [1.76, 10.94, 19.66], [2.52, 1.46, 19.67], [0.04, 6.92, 19.94], [1.85, 5.8, 20.0], [4.26, 10.4, 20.7], [2.56, 9.19, 20.69], [5.01, 3.37, 21.04], [4.31, 5.25, 21.0], [3.75, 1.75, 21.32], [1.23, 1.65, 21.52], [3.86, 7.71, 21.42], [1.36, 7.57, 21.67], [1.53, 4.16, 22.3], [2.7, 5.99, 22.13], [4.98, 0.14, 22.31], [1.55, 10.05, 22.29], [4.14, 3.56, 23.08], [2.39, 2.28, 23.21], [0.28, 7.97, 23.35], [4.15, 9.64, 23.38], [4.13, 6.39, 23.59], [1.55, 6.25, 23.86], [3.66, 0.77, 23.69], [1.18, 0.65, 23.92], [1.45, 8.83, 24.81], [2.43, 10.43, 24.09], [0.35, 4.69, 24.18], [1.58, 3.21, 24.84], [0.21, 3.08, 44.6], [3.63, 6.67, 43.55], [2.75, 3.65, 43.51], [1.86, 5.53, 42.83], [4.39, 8.41, 42.93], [0.9, 7.41, 42.26], [0.01, 4.46, 42.23], [3.57, 8.07, 41.15], [2.52, 5.23, 40.74], [0.98, 3.18, 39.61], [0.06, 5.83, 39.62], [4.2, 7.75, 38.99], [1.67, 4.91, 38.99], [3.28, 3.98, 38.35], [2.41, 6.62, 38.35], [0.88, 4.6, 37.21], [5.0, 7.42, 36.9], [3.47, 5.4, 35.75], [2.59, 8.03, 35.75], [1.67, 4.26, 35.12], [4.2, 7.11, 35.11], [0.75, 6.17, 34.48], [4.94, 3.13, 34.48], [3.41, 6.8, 33.33], [2.47, 3.94, 33.02], [0.94, 7.59, 31.88], [0.06, 4.55, 31.87], [4.2, 6.46, 31.24], [1.67, 3.62, 31.24], [3.29, 8.36, 30.62], [2.38, 5.35, 30.58], [0.93, 3.33, 29.4], [4.92, 6.2, 29.08], [3.37, 4.04, 28.06], [2.45, 6.7, 27.73], [1.59, 2.88, 27.19], [4.1, 5.72, 27.38], [0.78, 4.94, 26.71], [4.73, 7.4, 26.56], [3.68, 4.87, 25.63], [0.21, 8.76, 44.6], [3.63, 0.99, 43.55], [2.75, 9.33, 43.51], [1.86, 11.21, 42.83], [4.39, 2.72, 42.93], [0.9, 1.73, 42.26], [0.01, 10.14, 42.23], [3.57, 2.39, 41.15], [2.52, 10.91, 40.74], [0.98, 8.86, 39.61], [0.06, 0.15, 39.62], [4.2, 2.07, 38.99], [1.67, 10.59, 38.99], [3.28, 9.66, 38.35], [2.41, 0.94, 38.35], [0.88, 10.28, 37.21], [5.0, 1.74, 36.9], [3.47, 11.08, 35.75], [2.59, 2.35, 35.75], [1.67, 9.95, 35.12], [4.2, 1.43, 35.11], [0.75, 0.49, 34.48], [4.94, 8.81, 34.48], [3.41, 1.11, 33.33], [2.47, 9.62, 33.02], [0.94, 1.91, 31.88], [0.06, 10.23, 31.87], [4.2, 0.78, 31.24], [1.67, 9.3, 31.24], [3.3, 2.7, 30.61], [2.41, 11.01, 30.58], [0.92, 8.97, 29.41], [0.01, 0.45, 29.25], [3.39, 9.67, 28.17], [2.46, 1.06, 28.17], [1.52, 8.65, 27.17], [4.06, 0.08, 27.63], [0.56, 10.61, 26.82], [4.65, 1.8, 26.83], [3.0, 10.92, 26.04]], "relaxed_positions_A": [[4.17, 6.34, 6.6], [2.98, 5.01, 7.41], [4.89, 10.66, 7.29], [3.86, 0.82, 6.62], [3.68, 9.04, 7.39], [1.1, 8.94, 7.57], [4.1, 3.39, 7.59], [1.58, 3.36, 7.67], [1.57, 0.05, 7.99], [2.76, 1.75, 8.02], [4.93, 7.43, 8.12], [1.62, 6.2, 8.33], [4.12, 10.9, 9.09], [2.41, 9.54, 9.01], [0.18, 3.65, 9.28], [4.08, 5.52, 9.14], [3.9, 2.05, 9.71], [1.35, 1.99, 9.92], [3.73, 8.04, 9.84], [1.19, 8.0, 10.03], [1.83, 4.45, 10.33], [2.45, 6.37, 10.36], [0.04, 0.49, 10.68], [1.76, 10.67, 10.65], [4.41, 3.86, 11.35], [2.59, 2.76, 11.44], [5.04, 8.24, 11.7], [4.31, 10.13, 11.71], [3.78, 6.53, 12.01], [1.25, 6.46, 12.16], [3.78, 1.19, 12.21], [1.25, 1.12, 12.37], [1.8, 8.88, 12.64], [2.52, 10.78, 12.66], [5.04, 4.94, 12.95], [1.83, 3.84, 12.98], [4.36, 8.28, 13.72], [2.51, 7.18, 13.75], [5.05, 1.33, 14.04], [4.34, 3.24, 14.06], [3.78, 11.0, 14.33], [1.25, 10.93, 14.49], [3.78, 5.66, 14.54], [1.25, 5.59, 14.69], [1.8, 1.99, 14.97], [2.52, 3.89, 14.99], [5.04, 9.41, 15.28], [1.83, 8.31, 15.3], [4.36, 1.39, 16.05], [2.51, 0.29, 16.07], [5.05, 5.8, 16.36], [4.34, 7.71, 16.39], [3.78, 4.1, 16.66], [1.25, 4.03, 16.82], [3.78, 10.13, 16.87], [1.25, 10.06, 17.02], [1.8, 6.46, 17.29], [2.52, 8.36, 17.32], [5.04, 2.51, 17.61], [1.83, 1.41, 17.63], [4.36, 5.86, 18.38], [2.51, 4.76, 18.4], [5.05, 10.27, 18.69], [4.34, 0.81, 18.71], [3.78, 8.57, 18.99], [1.25, 8.5, 19.14], [3.78, 3.24, 19.19], [1.25, 3.15, 19.39], [1.76, 10.94, 19.66], [2.51, 1.45, 19.66], [0.04, 6.92, 19.93], [1.86, 5.8, 20.01], [4.27, 10.39, 20.7], [2.56, 9.19, 20.68], [5.0, 3.35, 21.03], [4.33, 5.25, 21.01], [3.73, 1.74, 21.32], [1.21, 1.64, 21.52], [3.87, 7.71, 21.42], [1.36, 7.57, 21.66], [1.52, 4.17, 22.3], [2.7, 6.0, 22.11], [4.98, 0.14, 22.31], [1.56, 10.05, 22.29], [4.13, 3.55, 23.07], [2.39, 2.28, 23.2], [0.28, 7.97, 23.33], [4.15, 9.64, 23.39], [4.14, 6.39, 23.59], [1.56, 6.26, 23.85], [3.65, 0.77, 23.7], [1.18, 0.65, 23.93], [1.45, 8.82, 24.81], [2.42, 10.43, 24.08], [0.36, 4.7, 24.13], [1.58, 3.22, 24.84], [0.2, 3.07, 44.59], [3.63, 6.66, 43.55], [2.74, 3.64, 43.5], [1.85, 5.51, 42.82], [4.38, 8.39, 42.92], [0.9, 7.4, 42.25], [0.0, 4.45, 42.22], [3.57, 8.06, 41.14], [2.51, 5.22, 40.74], [0.98, 3.17, 39.6], [0.05, 5.82, 39.61], [4.2, 7.74, 38.98], [1.67, 4.9, 38.98], [3.28, 3.96, 38.34], [2.4, 6.61, 38.34], [0.87, 4.59, 37.2], [4.99, 7.41, 36.89], [3.47, 5.39, 35.74], [2.58, 8.02, 35.74], [1.67, 4.25, 35.11], [4.2, 7.1, 35.11], [0.75, 6.16, 34.47], [4.93, 3.12, 34.47], [3.4, 6.78, 33.32], [2.46, 3.92, 33.01], [0.94, 7.58, 31.87], [0.05, 4.54, 31.86], [4.2, 6.45, 31.23], [1.67, 3.61, 31.23], [3.31, 8.37, 30.67], [2.36, 5.35, 30.61], [0.95, 3.29, 29.41], [4.92, 6.15, 29.13], [3.38, 4.02, 28.09], [2.5, 6.69, 27.77], [1.64, 2.86, 27.13], [4.14, 5.69, 27.41], [0.82, 4.93, 26.79], [4.77, 7.39, 26.61], [3.73, 4.84, 25.65], [0.2, 8.75, 44.59], [3.63, 0.98, 43.55], [2.74, 9.32, 43.5], [1.85, 11.2, 42.82], [4.38, 2.71, 42.92], [0.9, 1.72, 42.25], [0.0, 10.13, 42.22], [3.57, 2.38, 41.14], [2.51, 10.9, 40.74], [0.98, 8.85, 39.6], [0.05, 0.14, 39.61], [4.2, 2.06, 38.98], [1.67, 10.58, 38.98], [3.28, 9.65, 38.34], [2.4, 0.92, 38.34], [0.87, 10.27, 37.2], [4.99, 1.73, 36.89], [3.47, 11.07, 35.74], [2.58, 2.34, 35.74], [1.67, 9.94, 35.11], [4.2, 1.41, 35.11], [0.75, 0.48, 34.47], [4.93, 8.8, 34.47], [3.4, 1.1, 33.32], [2.46, 9.61, 33.01], [0.94, 1.9, 31.87], [0.05, 10.22, 31.86], [4.2, 0.77, 31.23], [1.67, 9.29, 31.23], [3.31, 2.7, 30.65], [2.39, 11.01, 30.61], [0.94, 8.94, 29.42], [0.0, 0.42, 29.26], [3.39, 9.67, 28.22], [2.49, 1.06, 28.17], [1.59, 8.62, 27.13], [4.08, 0.05, 27.63], [0.57, 10.57, 26.84], [4.68, 1.76, 26.84], [3.01, 10.85, 26.05]], "largest_force_eV_per_A": 0.063}, "notes_on_the_results": {"warnings": ["CaSnF₆'s bare levels, and so the dipole, are those of its partly filled plane, and may be far from a real surface's. So may the line-up, where the crystals hardly bond.", "Alone, the slab of CaSnF₆ has rearranged, moving an atom of F by 1.5 Å. Its bare levels are that slab's, and the work is measured against it."]}, "run_times": ["structure search with the learned potential PET-MAD and D3 (176 atoms): 585 s on 16 vCPUs (AMD EPYC).", "r²SCAN+rVV10 potentials and edges of a bulk crystal in our DFT code, 2 runs (8 to 12 atoms): 6 to 9 s each on 16 vCPUs (AMD EPYC).", "HSE06 band edges of a bulk crystal in our DFT code, 2 runs (8 to 12 atoms): 7 to 15 s each on 16 vCPUs (AMD EPYC, Intel Xeon).", "r²SCAN+rVV10 relaxation of a slab in our DFT code, 3 runs (80 to 176 atoms): 70 to 1,100 s each on 16 vCPUs (AMD EPYC, Intel Xeon).", "r²SCAN+rVV10 single point of a slab in our DFT code, 3 runs (80 to 176 atoms): 43 to 249 s each on 16 vCPUs (AMD EPYC, Intel Xeon)."]}